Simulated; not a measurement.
{"material": "I4₁/amd BaCu₂O₂(100) on Pmc2₁ InGaN₂(010) [wurtzite (10-10)]", "family": "junctions of semiconductors and insulators", "design": {"substrate": "InGaN2", "film": "BaCu2O2", "fit": 1}, "method": "One abrupt interface between two stoichiometric slabs in vacuum, at 0 K, with the film strained to the substrate. Indices are on the axes of each space group's standard setting. Each crystal was relaxed beforehand in r²SCAN+rVV10 in VASP. The learned potential PET-MAD ranked its faces and endings, and with D3 chose the arrangement, and but for magnetic metals and some other magnets set the film's thinning and inner displacements and each slab's far face, which DFT holds as they are. r²SCAN+rVV10 in our DFT code (PAW, 480 eV, dipole correction) relaxed up to 6 Å on each side of the interface, and the same atoms of each slab alone, for up to three pairs of endings. The values are those of the pair with the highest work of separation less the cost of its two cuts, which is the potential's less what the bare slabs gain in DFT. Band edges are those of the unstrained bulk crystals in HSE06, plus any spin–orbit shift from r²SCAN in VASP, lined up by the atoms' potentials in each slab's middle, and followed to the interface along any field there.", "check_against_measurements": {"summary": "The valence offsets were compared with published measurements on 103 pairs, whatever face was measured, and the conduction offsets on 40, many of them derived from measured gaps. They were 0.91 and 0.93 eV off (root mean square). Half of the valence offsets were within 0.38 eV, but 19 missed by over 1 eV, and the worst by 3.9 eV. Sorted afterwards, those with a face that is said to be made neutral by a partly filled plane, or with a warning of a field, did no better than predicting no change, and those with a gap of over 6 eV were about 1.2 eV off. The work and the dipole are unchecked. About a fifth of the library was added after this comparison: most of its magnets, ordered alloys and semimetals, every crystal of over 24 atoms, and those with Pr, Nd or a noble gas.", "properties": {"valence offset": {"bar": "missed, with a mean error in a change of 0.92 eV, against a bar of 0.35 and 1.76 for predicting no change", "least_change_taken_as_resolved": "0.95 eV"}, "conduction offset": {"bar": "missed, with a mean error in a change of 0.70 eV, against a bar of 0.35 and 1.42 for predicting no change", "least_change_taken_as_resolved": "0.95 eV"}}}, "known_limit": "Our DFT code often warns that a k-mesh, which is shifted off Γ, lacks the crystal's symmetry. For 107 bulk crystals with that warning, the HSE06 gaps were within 0.1 eV of VASP's. Its effect on the slabs is untested.", "warnings": ["Under this face, InGaN₂'s ordered cell has planes with unlike shares of In and Ga, where a random alloy's are alike. So its bare levels and the values belong to this ordering and ending, and needn't be the alloy's.", "InGaN₂ is a small ordered cell, which stands for a crystal whose mixed atoms are usually disordered. Its gap and band edges may differ from a random one's by a few tenths of an eV.", "Nothing tests how far the two crystals would react in time, or whether this interface could be grown. Other faces, endings or oxygen contents can give very different values."], "caution": "Some of these results are doubtful; see the notes after them.", "substrate": {"formula": "InGaN2", "space_group": "Pmc2_1", "lattice_lengths_A": [3.341, 5.848, 5.45], "face": "(010)", "cells_in_the_ending": 1, "outer_planes_before_relaxing": "InN, GaN at 1.0 Å, GaN at 2.8 Å", "on_the_relaxed_bare_face": "each element's outermost atom lies at a depth of 0.0 Å for N, 0.2 Å for In and 0.8 Å for Ga", "hse06_gap_eV": 1.59, "r2scan_rvv10_gap_without_spin_orbit_coupling_eV": 0.82, "spin_orbit_coupling_included": true, "bare_ionisation_energy_eV": 5.83, "bare_electron_affinity_eV": 4.23}, "film": {"formula": "BaCu2O2", "space_group": "I4_1/amd", "lattice_lengths_A": [5.693, 5.693, 10.027], "face": "(100)", "cells_in_the_ending": 1, "outer_planes_before_relaxing": "Cu, Ba₂Cu₂O₄ at 1.4 Å, Cu₂ at 2.8 Å (the cut goes through a plane of Cu₂, and leaves it partly filled, with Cu)", "on_the_relaxed_bare_face": "each element's outermost atom lies at a depth of 0.0 Å for Cu, 0.2 Å for Ba and 0.3 Å for O", "note": "The lattice lengths are the unstrained crystal's, and the bare levels the strained film's.", "hse06_gap_eV": 2.58, "r2scan_rvv10_gap_without_spin_orbit_coupling_eV": 1.58, "spin_orbit_coupling_included": true, "bare_ionisation_energy_eV": 4.2, "bare_electron_affinity_eV": 1.62}, "fit": "1 cell of BaCu₂O₂(100) on 3 of InGaN₂(010), with [010] along [001], in 54.6 Å² and 166 atoms; the film is strained by +0.0% and −4.3% in the plane and +1.9% along its normal", "values": {"valence_offset_eV": 0.35, "conduction_offset_eV": 1.34, "work_of_separation_J_per_m2": 1.58, "shortest_distance_across_A": 1.88, "interface_dipole_eV": -1.27, "alignment": "staggered (type II), with the lower conduction edge in InGaN₂ and the higher valence edge in BaCu₂O₂"}, "standard_errors": {}, "definitions": {"valence_offset_eV": "The film's valence edge less the substrate's.", "conduction_offset_eV": "The film's conduction edge less the substrate's.", "work_of_separation_J_per_m2": "The energy to part the interface into two relaxed slabs, with the film still strained.", "shortest_distance_across_A": "The shortest distance between an atom of the substrate and one of the film.", "interface_dipole_eV": "How far joining raises the film's levels against the substrate's, from where a common vacuum level puts them."}, "search": ["the learned potential PET-MAD, with D3's dispersion, relaxed 32 placings of 2 pairs of endings, and has a work of separation of 1.54 J/m² for this one", "InGaN₂ ends, before relaxing and in one cell of its face, in InN, GaN at 1.0 Å, GaN at 2.8 Å", "BaCu₂O₂ ends, before relaxing and in one cell of its face, in Cu, Ba₂Cu₂O₄ at 1.4 Å, Cu₂ at 2.8 Å (the cut goes through a plane of Cu₂, and leaves it partly filled, with Cu)", "InGaN₂'s indices are on its ordered cell's axes, and its (010) is the (10-10) face of its parent wurtzite"], "other_endings": ["in the same DFT with InGaN₂ ending in GaN, InN at 1.0 Å, which ranks 0.12 J/m² behind: valence offset +0.54 eV, conduction offset +1.53 eV, dipole −1.83 eV and work of separation 1.51 J/m², with a bare ionisation energy of 6.56 eV for InGaN₂ and Cu–N nearest across (its joined cell's furthest atom, of O, moved 1.01 Å; less sure, for charge in r²SCAN's own bands and a rearranged bare slab)"], "bonding": "shortest distance across 1.88 Å (Cu–N, the film's atom first); contacts within 1.17 times their covalent radii and 0.7 Å of both atoms' shortest: Cu–N 1.8 per nm² at 1.88 Å, O–In 3.7 per nm² at 2.19–2.23 Å, Ba–N 3.7 per nm² at 2.78–2.89 Å, Ba–Ga 1.8 per nm² at 3.29 Å, Ba–In 1.8 per nm² at 3.45 Å", "structure": {"cell_A": [[0.0, 5.45, 0.0], [-10.023, 0.0, 0.0], [0.0, 0.0, 56.0]], "symbols": "In N Ga N N Ga N In In N Ga N N Ga N In In N Ga N N Ga N In In N Ga N N Ga N In In N Ga N N Ga N In In N Ga N N Ga N In In N Ga N N Ga N In In N Ga N N Ga N In In N Ga N N Ga N In In N Ga N N Ga N In In N Ga N N Ga N In In N Ga N N Ga N In Cu Ba Ba Cu Cu O O O O Cu Cu Ba Ba Cu Cu O O O O Cu Cu Ba Ba Cu Cu O O O O Cu Cu Ba Ba Cu Cu O O O O Cu Cu Ba Ba Cu Cu O O O O Cu Cu Ba Ba Cu Cu O O O O Cu Cu Ba Ba Cu Cu O O O O Cu", "substrate_atoms": 96, "positions_from_the_learned_potential_A": [[-6.68, 5.25, 7.37], [-6.68, 3.22, 7.15], [-5.01, 2.71, 7.98], [-5.01, 0.78, 8.19], [-5.01, 3.5, 9.84], [-5.01, 5.43, 10.01], [-6.68, 0.57, 10.86], [-6.68, 2.74, 10.91], [-6.68, 5.45, 12.94], [-6.68, 3.28, 13.01], [-5.01, 2.72, 13.92], [-5.01, 0.77, 14.02], [-5.01, 3.5, 15.7], [-5.01, 5.44, 15.79], [-6.68, 0.55, 16.7], [-6.68, 2.72, 16.77], [-6.68, 5.45, 18.79], [-6.68, 3.28, 18.86], [-5.01, 2.72, 19.77], [-5.01, 0.77, 19.87], [-5.01, 3.5, 21.54], [-5.01, 5.44, 21.64], [-6.68, 0.55, 22.55], [-6.68, 2.72, 22.62], [-6.64, 0.01, 24.63], [-6.64, 3.29, 24.68], [-5.04, 2.71, 25.67], [-5.01, 0.76, 25.78], [-5.09, 3.49, 27.48], [-5.08, 5.44, 27.6], [-6.75, 0.54, 28.43], [-6.76, 2.67, 28.59], [-3.34, 5.25, 7.37], [-3.34, 3.22, 7.15], [-1.67, 2.71, 7.98], [-1.67, 0.78, 8.19], [-1.67, 3.5, 9.84], [-1.67, 5.43, 10.01], [-3.34, 0.57, 10.86], [-3.34, 2.74, 10.91], [-3.34, 5.45, 12.94], [-3.34, 3.28, 13.01], [-1.67, 2.72, 13.92], [-1.67, 0.77, 14.02], [-1.67, 3.5, 15.7], [-1.67, 5.44, 15.79], [-3.34, 0.55, 16.7], [-3.34, 2.72, 16.77], [-3.34, 5.45, 18.79], [-3.34, 3.28, 18.86], [-1.67, 2.72, 19.77], [-1.67, 0.77, 19.87], [-1.67, 3.5, 21.54], [-1.67, 5.44, 21.64], [-3.34, 0.55, 22.55], [-3.34, 2.72, 22.62], [-3.36, 0.01, 24.65], [-3.38, 3.28, 24.72], [-1.72, 2.71, 25.55], [-1.67, 0.77, 25.71], [-1.71, 3.48, 27.4], [-1.64, 5.43, 27.51], [-3.33, 0.51, 28.4], [-3.39, 2.66, 28.41], [-0.0, 5.25, 7.37], [-10.02, 3.22, 7.15], [-8.35, 2.71, 7.98], [-8.35, 0.78, 8.19], [-8.35, 3.5, 9.84], [-8.35, 5.43, 10.01], [-10.02, 0.57, 10.86], [-10.02, 2.74, 10.91], [0.0, 5.45, 12.94], [0.0, 3.28, 13.01], [-8.35, 2.72, 13.92], [-8.35, 0.77, 14.02], [-8.35, 3.5, 15.7], [-8.35, 5.44, 15.79], [0.0, 0.55, 16.7], [0.0, 2.72, 16.77], [0.0, 5.45, 18.79], [0.0, 3.28, 18.86], [-8.35, 2.72, 19.77], [-8.35, 0.77, 19.87], [-8.35, 3.5, 21.54], [-8.35, 5.44, 21.64], [0.0, 0.55, 22.55], [0.0, 2.72, 22.62], [-0.01, 5.45, 24.62], [-0.01, 3.28, 24.71], [-8.29, 2.72, 25.52], [-8.35, 0.79, 25.64], [-8.27, 3.52, 27.3], [-8.3, 0.0, 27.41], [-9.96, 0.5, 28.38], [-9.96, 2.53, 27.96], [-3.03, 0.14, 48.85], [-1.17, 2.86, 48.58], [-8.53, 0.14, 48.61], [-4.94, 1.52, 48.51], [-4.94, 4.21, 48.5], [-1.18, 0.14, 48.54], [-8.71, 2.86, 48.39], [-3.75, 2.87, 48.35], [-6.09, 0.14, 48.34], [-7.57, 2.87, 47.0], [-1.87, 0.14, 46.76], [-6.07, 0.15, 45.62], [-3.61, 2.86, 45.61], [-9.85, 4.22, 45.67], [-9.85, 1.5, 45.67], [-6.29, 2.88, 45.66], [-3.35, 0.12, 45.6], [-8.63, 0.14, 45.61], [-1.04, 2.86, 45.7], [-2.28, 0.14, 44.15], [-7.3, 2.87, 44.15], [-1.03, 2.88, 42.7], [-8.55, 0.13, 42.7], [-4.79, 1.5, 42.7], [-4.79, 4.23, 42.7], [-1.18, 0.2, 42.7], [-8.41, 2.81, 42.7], [-3.59, 2.87, 42.7], [-5.99, 0.13, 42.7], [-7.29, 2.87, 41.25], [-2.28, 0.14, 41.25], [-6.04, 0.16, 39.8], [-3.54, 2.85, 39.8], [-9.8, 4.23, 39.8], [-9.8, 1.5, 39.8], [-6.19, 2.93, 39.8], [-3.4, 0.08, 39.8], [-8.61, 0.14, 39.8], [-0.98, 2.86, 39.8], [-2.28, 0.14, 38.35], [-7.3, 2.87, 38.35], [-1.03, 2.88, 36.9], [-8.55, 0.13, 36.9], [-4.79, 1.5, 36.9], [-4.79, 4.23, 36.9], [-1.18, 0.2, 36.9], [-8.41, 2.81, 36.9], [-3.59, 2.87, 36.9], [-5.99, 0.13, 36.9], [-7.51, 2.85, 35.28], [-2.37, 0.16, 35.52], [-6.2, 0.14, 34.03], [-3.72, 2.87, 34.04], [-9.94, 4.23, 34.02], [-9.93, 1.48, 34.02], [-6.41, 2.86, 33.81], [-3.52, 0.14, 34.12], [-8.75, 0.13, 34.17], [-1.11, 2.85, 33.89], [-2.3, 0.12, 32.75], [-7.1, 2.88, 32.1], [-0.92, 2.84, 31.25], [-8.23, 0.14, 30.69], [-4.63, 1.53, 31.04], [-4.62, 4.31, 31.02], [-1.16, 0.07, 31.34], [-7.97, 2.91, 30.46], [-3.46, 2.93, 30.59], [-5.74, 0.19, 31.54], [-2.53, 0.19, 30.07]], "relaxed_positions_A": [[-6.68, 5.25, 7.37], [-6.68, 3.22, 7.15], [-5.01, 2.71, 7.98], [-5.01, 0.78, 8.19], [-5.01, 3.5, 9.84], [-5.01, 5.43, 10.01], [-6.68, 0.57, 10.86], [-6.68, 2.74, 10.91], [-6.68, 5.45, 12.94], [-6.68, 3.28, 13.01], [-5.01, 2.72, 13.92], [-5.01, 0.77, 14.02], [-5.01, 3.5, 15.7], [-5.01, 5.44, 15.79], [-6.68, 0.55, 16.7], [-6.68, 2.72, 16.77], [-6.68, 5.45, 18.79], [-6.68, 3.28, 18.86], [-5.01, 2.72, 19.77], [-5.01, 0.77, 19.87], [-5.01, 3.5, 21.54], [-5.01, 5.44, 21.64], [-6.68, 0.55, 22.55], [-6.68, 2.72, 22.62], [-6.63, 0.01, 24.64], [-6.63, 3.29, 24.69], [-5.03, 2.7, 25.68], [-5.0, 0.76, 25.78], [-5.08, 3.48, 27.5], [-5.06, 5.44, 27.61], [-6.73, 0.54, 28.42], [-6.76, 2.67, 28.61], [-3.34, 5.25, 7.37], [-3.34, 3.22, 7.15], [-1.67, 2.71, 7.98], [-1.67, 0.78, 8.19], [-1.67, 3.5, 9.84], [-1.67, 5.43, 10.01], [-3.34, 0.57, 10.86], [-3.34, 2.74, 10.91], [-3.34, 5.45, 12.94], [-3.34, 3.28, 13.01], [-1.67, 2.72, 13.92], [-1.67, 0.77, 14.02], [-1.67, 3.5, 15.7], [-1.67, 5.44, 15.79], [-3.34, 0.55, 16.7], [-3.34, 2.72, 16.77], [-3.34, 5.45, 18.79], [-3.34, 3.28, 18.86], [-1.67, 2.72, 19.77], [-1.67, 0.77, 19.87], [-1.67, 3.5, 21.54], [-1.67, 5.44, 21.64], [-3.34, 0.55, 22.55], [-3.34, 2.72, 22.62], [-3.35, 0.01, 24.66], [-3.37, 3.28, 24.73], [-1.7, 2.7, 25.57], [-1.66, 0.77, 25.71], [-1.69, 3.48, 27.4], [-1.63, 5.43, 27.51], [-3.31, 0.52, 28.39], [-3.37, 2.67, 28.45], [-0.0, 5.25, 7.37], [-10.02, 3.22, 7.15], [-8.35, 2.71, 7.98], [-8.35, 0.78, 8.19], [-8.35, 3.5, 9.84], [-8.35, 5.43, 10.01], [-10.02, 0.57, 10.86], [-10.02, 2.74, 10.91], [0.0, 5.45, 12.94], [0.0, 3.28, 13.01], [-8.35, 2.72, 13.92], [-8.35, 0.77, 14.02], [-8.35, 3.5, 15.7], [-8.35, 5.44, 15.79], [0.0, 0.55, 16.7], [0.0, 2.72, 16.77], [0.0, 5.45, 18.79], [0.0, 3.28, 18.86], [-8.35, 2.72, 19.77], [-8.35, 0.77, 19.87], [-8.35, 3.5, 21.54], [-8.35, 5.44, 21.64], [0.0, 0.55, 22.55], [0.0, 2.72, 22.62], [0.0, 5.45, 24.63], [-0.0, 3.28, 24.71], [-8.29, 2.72, 25.53], [-8.33, 0.79, 25.63], [-8.27, 3.52, 27.3], [-8.29, 0.0, 27.41], [-9.95, 0.5, 28.36], [-9.94, 2.55, 28.03], [-3.06, 0.15, 48.85], [-1.2, 2.87, 48.57], [-8.56, 0.14, 48.6], [-4.97, 1.53, 48.5], [-4.97, 4.22, 48.5], [-1.21, 0.15, 48.53], [-8.74, 2.87, 48.38], [-3.78, 2.88, 48.34], [-6.12, 0.15, 48.34], [-7.6, 2.88, 46.99], [-1.9, 0.15, 46.75], [-6.1, 0.16, 45.61], [-3.64, 2.87, 45.6], [-9.88, 4.23, 45.66], [-9.88, 1.51, 45.66], [-6.32, 2.89, 45.66], [-3.38, 0.13, 45.59], [-8.66, 0.15, 45.61], [-1.07, 2.87, 45.7], [-2.31, 0.15, 44.14], [-7.33, 2.88, 44.14], [-1.06, 2.89, 42.69], [-8.58, 0.14, 42.69], [-4.82, 1.51, 42.69], [-4.82, 4.24, 42.69], [-1.21, 0.21, 42.69], [-8.44, 2.82, 42.69], [-3.62, 2.88, 42.69], [-6.02, 0.14, 42.69], [-7.32, 2.88, 41.24], [-2.31, 0.15, 41.24], [-6.08, 0.17, 39.79], [-3.57, 2.86, 39.79], [-9.84, 4.24, 39.79], [-9.83, 1.51, 39.79], [-6.22, 2.94, 39.79], [-3.43, 0.09, 39.79], [-8.64, 0.15, 39.79], [-1.01, 2.87, 39.79], [-2.31, 0.15, 38.34], [-7.33, 2.88, 38.34], [-1.06, 2.89, 36.89], [-8.58, 0.14, 36.89], [-4.82, 1.51, 36.89], [-4.82, 4.24, 36.89], [-1.21, 0.21, 36.89], [-8.44, 2.82, 36.89], [-3.62, 2.88, 36.89], [-6.02, 0.14, 36.89], [-7.53, 2.86, 35.28], [-2.39, 0.17, 35.51], [-6.22, 0.15, 34.02], [-3.75, 2.88, 34.03], [-9.96, 4.24, 34.04], [-9.96, 1.49, 34.04], [-6.45, 2.88, 33.79], [-3.53, 0.15, 34.09], [-8.77, 0.14, 34.12], [-1.14, 2.87, 33.97], [-2.3, 0.14, 32.74], [-7.16, 2.89, 32.09], [-0.93, 2.87, 31.31], [-8.28, 0.16, 30.69], [-4.68, 1.56, 31.04], [-4.65, 4.32, 31.03], [-1.14, 0.1, 31.34], [-8.02, 2.92, 30.43], [-3.5, 2.94, 30.62], [-5.78, 0.21, 31.53], [-2.51, 0.21, 30.07]], "largest_force_eV_per_A": 0.078}, "notes_on_the_results": {"warnings": ["BaCu₂O₂'s bare levels, and so the dipole, are those of its partly filled plane, and may be far from a real surface's. So may the line-up, where the crystals hardly bond.", "Alone, the slab of BaCu₂O₂ has rearranged, moving an atom of Cu by 1.4 Å. Its bare levels are that slab's, and the work is measured against it."]}, "run_times": ["structure search with the learned potential PET-MAD and D3 (166 atoms): 263 s on 16 vCPUs (Intel Xeon).", "r²SCAN+rVV10 potentials and edges of a bulk crystal in our DFT code, 2 runs (8 to 10 atoms): 4 to 6 s each on 16 vCPUs (AMD EPYC).", "HSE06 band edges of a bulk crystal in our DFT code, 2 runs (8 to 10 atoms): 7 to 22 s each on 16 vCPUs (AMD EPYC).", "r²SCAN+rVV10 relaxation of a slab in our DFT code, 5 runs (70 to 166 atoms): 131 to 1,371 s each on 16 vCPUs (Intel Xeon).", "r²SCAN+rVV10 single point of a slab in our DFT code, 5 runs (70 to 166 atoms): 54 to 301 s each on 16 vCPUs (Intel Xeon)."]}